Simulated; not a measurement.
{"subject": "Segregation of Hf to the Σ5 (001) twist boundary of Mo (bcc)", "series": ["Guests at the Σ5 (001) twist boundary of Mo (bcc), in which the guest changes", "Hf at the grain boundaries of Mo (bcc), in which the boundary changes", "Hf at the Σ5 (001) twist boundary of bcc metals, in which the host changes"], "method": "Plane-wave PAW r²SCAN, at a cutoff of 450 eV, with no spin–orbit coupling, zero-point energy or entropy. The periodic cell has 164 sites and one guest for every 0.99 nm² of the boundary, 10.0 Å from its images. Its size is fixed, and its second boundary, whose atoms are held, is 13.1 Å away. The learned potential PET-MAD proposed forms at the boundary from 29 starts. r²SCAN relaxed 7 of those forms, mostly the likeliest to be lowest. The perfect crystal, in a cell of 128 sites, was searched likewise. The starts had the guest both on sites and in holes, and an atom that it replaces goes to the perfect crystal. The boundary has more symmetry than the whole cell, so some of the forms that were relaxed may be near copies. Only the lowest of any that match is listed. A guest beside a vacancy wasn't tried, and a large one may lie lower there. Relaxations ran to 0.015 eV/Å, looser than the program's default, on 4 k-points with a Gaussian smearing of 0.25 eV. Each energy is a single point on 22 k-points, at a smearing of 0.15 eV, with a search for lower electronic states, extrapolated to no smearing. In those the program solves a few k-points and interpolates to the rest, which isn't its default, and the search's trials take a coarser mesh. The other cells' meshes are about as dense. The other methods are such single points on r²SCAN's lowest structures, scaled to their own volume of Mo: PBEsol (300 eV, lengths × 0.9932) and RPBE (300 eV, lengths × 1.008). Neighbours are an element's atoms up to 1.25 times as far as its nearest. A segregation energy is a form's energy less that of the guest's lowest form in the perfect crystal, so a negative one means that the boundary binds it. Whether the guest would dissolve or precipitate isn't tested.", "known_errors": "In our tests on 14 cases in metals, twice the area moved the lowest segregation energy by 0.04 eV on average (6% of the mean size, and at most 0.20 eV), and the change in the work of separation by 0.05 eV on average (5% of the mean size, and at most 0.39 eV). Harder searches on other potentials found a form over 0.05 eV lower, in the bulk or at the boundary, in none of 40 random cases, and on the faces in 1 of 40.", "lab_check": "This sort missed its lab check, of segregation energies in metals. Differences between guests' enthalpies in one metal were off by 0.43 eV, or 139% of their measured size. The median of three of our higher-energy boundaries stood for a polycrystal. Ours is the lowest site's energy at 0 K, while a measurement is made hot, and averages over many sites.", "clean_boundary": {"method": "r²SCAN", "crystal": "bcc", "sigma": 5, "disorientation_deg": 36.87, "energy_J_m2": 2.285, "excess_volume_A": 0.18, "work_of_separation_J_m2": 4.71, "roomiest_hole_radius_A": 2.09, "roomiest_hole_radius_in_the_bulk_A": 1.76, "repeat_in_coincidence_cells": 1, "found_by": "A search of 1,030 trials on interatomic potentials, ranked by the learned PET-MAD, varied the grains' slide, the boundary's number of atoms and its repeat, at the crystal's composition. r²SCAN relaxed the lowest candidates, and this is the lowest of those that ended soundly, or the simplest that ties with it. Another form lies within 3% of its energy."}, "in_the_perfect_crystal": [{"form": "in place of Mo", "r²SCAN": {"site_without_the_guest": {"neighbours": "14 Mo at a mean 2.91 Å", "Voronoi_volume_A3": 15.6}, "guest_to_neighbours_A": {"Mo": [2.78, 2.78, 2.78, 2.78, 2.78, 2.78, 2.78, 2.78, 3.16, 3.16, 3.16, 3.16, 3.16, 3.16]}, "guest_Voronoi_volume_A3": 16.3, "largest_move_of_the_host_A": 0.05, "guest_Bader_charge_e": 1.18}}], "at_the_boundary": [{"form": "in place of Mo, on the plane (the roomiest site)", "r²SCAN": {"site_without_the_guest": {"neighbours": "12 Mo at a mean 2.93 Å", "Voronoi_volume_A3": 17.3}, "guest_to_neighbours_A": {"Mo": [2.75, 2.76, 2.91, 2.92, 2.94, 2.94, 2.96, 2.96, 3.03, 3.04, 3.25, 3.25]}, "guest_Voronoi_volume_A3": 18.3, "largest_move_of_the_host_A": 0.13, "guest_Bader_charge_e": 1.29, "segregation_energy_eV": -0.47}}, {"form": "in place of Mo, 1.7 Å from the plane", "r²SCAN": {"site_without_the_guest": {"neighbours": "9 Mo at a mean 2.83 Å", "Voronoi_volume_A3": 17.0}, "guest_to_neighbours_A": {"Mo": [2.71, 2.72, 2.75, 2.83, 2.97, 2.97, 2.98, 3.11, 3.13, 3.14, 3.15, 3.33, 3.33]}, "guest_Voronoi_volume_A3": 18.1, "largest_move_of_the_host_A": 0.24, "guest_Bader_charge_e": 1.24, "segregation_energy_eV": -0.17}}, {"form": "in place of Mo, 3.4 Å from the plane", "r²SCAN": {"site_without_the_guest": {"neighbours": "14 Mo at a mean 2.91 Å", "Voronoi_volume_A3": 15.8}, "guest_to_neighbours_A": {"Mo": [2.74, 2.76, 2.76, 2.79, 2.82, 2.83, 2.86, 2.94, 3.01, 3.09, 3.13, 3.17, 3.18, 3.2]}, "guest_Voronoi_volume_A3": 16.6, "largest_move_of_the_host_A": 0.14, "guest_Bader_charge_e": 1.2, "segregation_energy_eV": 0.13}}, {"form": "in place of Mo, 1.9 Å from the plane (the tightest site)", "r²SCAN": {"site_without_the_guest": {"neighbours": "13 Mo at a mean 2.87 Å", "Voronoi_volume_A3": 15.3}, "guest_to_neighbours_A": {"Mo": [2.74, 2.74, 2.78, 2.78, 2.79, 2.79, 2.81, 2.81, 3.1, 3.11, 3.17, 3.24, 3.24]}, "guest_Voronoi_volume_A3": 16.7, "largest_move_of_the_host_A": 0.33, "guest_Bader_charge_e": 1.12, "segregation_energy_eV": 0.38}}], "lowest_form": {"segregation_energy_eV": {"r²SCAN": -0.47, "PBEsol": -0.39, "RPBE": -0.44}, "agreement": "The methods agree on the sign. In r²SCAN, PBEsol and RPBE the boundary binds the guest. They span 0.08 eV, or 17% of the largest."}, "cohesion": {"method": "The cell is parted at the weakest cut that was found for the clean boundary (others may be as weak) by 13 Å of vacuum, with a dipole correction, and relaxed. The change in the work of separation is the guest's energy on the faces less that in its lowest form at the boundary (Rice and Wang's measure), so a positive one strengthens it and a negative one embrittles it. This is ideal brittle parting, with no plasticity, and it matters only as far as the guest gathers there. r²SCAN relaxed 4 of the potential's forms on the faces.", "lab_check": "This sort passed its lab check, of the sign of a guest's effect on cohesion in metals. Most of those measurements are loose, and the size of the change is unchecked.", "doubts": ["Some of these results are doubtful; see the notes after them."], "with_the_guest_in_its_lowest_form_on_or_just_under_either_face": {"form": "in place of Mo, 1.1 Å beneath the outermost plane of a face, though open to the vacuum", "r²SCAN": {"site_without_the_guest": {"neighbours": "8 Mo at a mean 2.79 Å"}, "guest_off_that_site_A": 0.36, "guest_to_neighbours_A": {"Mo": [2.74, 2.85, 2.88, 2.88, 2.89, 3.08, 3.09, 3.18, 3.22, 3.36]}, "largest_move_of_the_host_A": 0.49, "guest_Bader_charge_e": 1.14, "change_in_work_function_eV": 0.0, "segregation_energy_eV": -0.79}, "change_in_work_of_separation_eV_per_guest": {"r²SCAN": -0.33, "PBEsol": -0.4, "RPBE": -0.32}, "at_this_coverage": {"r²SCAN": {"J_m2": -0.05, "percent_of_the_clean_work": -1.1}}, "agreement": "The methods agree on the sign. In r²SCAN, PBEsol and RPBE it lowers the work of separation of the boundary. They span 0.08 eV, or 20% of the largest."}, "with_the_guest_left_where_that_cut_finds_it": "the same form", "notes_on_the_results": {"doubts": ["The host's moves on the faces count from a stored cell, which moves by up to 0.5 Å with no guest."]}}, "structure": {"about": "The lowest form at the boundary, relaxed in r²SCAN, in Å, from the guest outwards. The boundary is normal to z.", "cell": [[9.964, 0.0, 0.0], [0.0, 9.964, 0.0], [-1.984, 1.984, 26.197]], "atoms": "Hf 0.00 0.00 0.00; Mo 1.64 -0.92 2.01; Mo -0.92 1.64 -2.01; Mo 0.58 2.05 1.99; Mo 2.05 0.58 -2.00; Mo -2.89 0.35 -0.42; Mo 0.36 -2.89 0.40; Mo -1.53 -1.81 1.77; Mo -1.81 -1.53 -1.78; Mo 2.82 1.03 0.39; Mo 1.03 2.83 -0.40; Mo -2.34 1.18 1.93; Mo 1.18 -2.34 -1.93; Mo -0.39 0.07 3.43; Mo 0.07 -0.39 -3.43; Mo -1.75 3.07 0.07; Mo 3.08 -1.77 -0.07; Mo 2.64 1.10 3.42; Mo 1.09 2.64 -3.42; Mo 0.57 -2.91 3.42; Mo -2.91 0.57 -3.42; Mo -3.97 -2.16 -0.38; Mo -2.16 -3.97 0.37; Mo -1.40 3.09 3.43; Mo 3.09 -1.40 -3.43; Mo -3.39 -0.92 3.41; Mo -0.92 -3.38 -3.42; Mo 2.67 -3.81 1.93; Mo 4.74 -0.07 1.72; Mo -3.81 2.68 -1.94; Mo 3.46 3.23 1.74; Mo 3.25 3.45 -1.74; Mo -0.08 4.74 -1.73; Mo -4.64 2.14 0.38; Mo 2.14 -4.65 -0.39; Mo 4.92 -0.26 -1.74; Mo -0.26 4.92 1.74; Mo 3.59 -1.89 3.42; Mo -1.89 3.59 -3.43; Mo 1.60 -0.91 5.03; Mo -0.91 1.60 -5.03; Mo 0.60 2.07 5.02; Mo 2.07 0.60 -5.02; Mo -1.40 -1.90 4.96; Mo -1.90 -1.40 -4.96; Mo 1.60 4.07 3.42; Mo 4.07 1.60 -3.43; Mo -3.38 4.07 1.93; Mo 4.07 -3.38 -1.94; Mo -2.39 1.08 4.99; Mo 1.08 -2.39 -5.00; Mo -2.35 -3.89 3.40; Mo -3.89 -2.35 -3.41; Mo -4.46 -3.01 1.92; Mo -3.01 -4.47 -1.92; Mo -4.41 2.07 3.39; Mo 2.07 -4.41 -3.39; Mo -0.39 0.08 6.57; Mo 0.08 -0.39 -6.57; Mo 4.60 0.09 4.95; Mo 0.08 4.60 -4.96; Mo 3.58 3.08 4.95; Mo 3.08 3.58 -4.96; Mo 2.60 -3.89 5.00; Mo -3.90 2.60 -5.00; Mo 4.98 -4.95 0.02; Mo -0.39 5.07 4.96; Mo 5.07 -0.39 -4.96; Mo 2.59 1.08 6.56; Mo 1.08 2.59 -6.56; Mo 0.60 -2.90 6.55; Mo -2.90 0.60 -6.56; Mo -4.38 -2.91 5.00; Mo -2.91 -4.37 -5.00; Mo -3.39 4.07 5.00; Mo 4.07 -3.38 -5.00; Mo -1.39 3.08 6.56; Mo 3.08 -1.39 -6.56; Mo -3.39 -0.91 6.55; Mo -0.91 -3.38 -6.55; Mo 4.59 5.05 3.42; Mo 5.05 4.59 -3.43; Mo 3.59 -1.90 6.56; Mo -1.91 3.59 -6.56; Mo 1.60 4.07 6.55; Mo 4.07 1.60 -6.56; Mo -2.39 -3.90 6.55; Mo -3.90 -2.39 -6.56; Mo -4.38 2.08 6.54; Mo 2.08 -4.38 -6.55; Mo 1.61 -0.91 8.16; Mo -0.91 1.61 -8.17; Mo -1.39 -1.90 8.10; Mo 0.59 2.08 8.16; Mo -1.90 -1.40 -8.11; Mo 2.08 0.59 -8.16; Mo -2.39 1.08 8.12; Mo 1.08 -2.39 -8.12; Mo 2.59 -3.90 8.12; Mo -3.90 2.59 -8.12; Mo 3.59 3.08 8.10; Mo 3.08 3.59 -8.11; Mo -0.40 5.08 8.11; Mo 5.07 -0.40 -8.11; Mo -4.39 -2.90 8.15; Mo -2.90 -4.39 -8.16; Mo -0.36 0.09 9.70; Mo 0.09 -0.36 -9.71; Mo -3.38 4.07 8.16; Mo 4.07 -3.38 -8.16; Mo -5.38 0.09 8.11; Mo 0.09 -5.38 -8.11; Mo -5.37 5.07 6.56; Mo 5.06 -5.37 -6.57; Mo 2.55 1.08 9.70; Mo 1.08 2.55 -9.70; Mo 0.59 -2.88 9.68; Mo -2.88 0.59 -9.69; Mo -1.40 3.08 9.69; Mo 3.08 -1.40 -9.70; Mo -3.39 -0.93 9.69; Mo -0.93 -3.39 -9.69; Mo 3.59 -1.90 9.69; Mo -1.90 3.59 -9.69; Mo 1.60 4.05 9.69; Mo 4.05 1.60 -9.69; Mo -2.43 -3.90 9.70; Mo -3.90 -2.43 -9.70; Mo -4.39 2.10 9.68; Mo 2.10 -4.39 -9.68; Mo -1.40 -1.90 11.15; Mo -1.90 -1.40 -11.15; Mo -2.46 0.98 11.17; Mo 0.98 -2.46 -11.18; Mo 1.74 -1.06 11.37; Mo -1.06 1.74 -11.37; Mo 0.44 2.24 11.37; Mo 2.24 0.44 -11.37; Mo 3.58 3.08 11.15; Mo 3.08 3.58 -11.15; Mo 2.52 -4.00 11.17; Mo -4.00 2.52 -11.18; Mo -5.34 5.08 9.70; Mo 5.08 -5.34 -9.71; Mo -0.34 5.18 11.17; Mo 5.18 -0.33 -11.18; Mo -5.32 0.20 11.17; Mo 0.19 -5.32 -11.18; Mo -3.24 3.92 11.37; Mo 3.92 -3.24 -11.37; Mo -4.54 -2.75 11.37; Mo -2.75 -4.54 -11.37; Mo -0.16 0.03 12.71; Mo 0.03 -0.16 -12.71; Mo 2.34 1.15 12.71; Mo 1.15 2.34 -12.71; Mo 0.17 -2.82 13.10; Mo -2.97 -0.98 13.10; Mo -2.64 -3.84 12.71; Mo -3.84 -2.64 -12.71; Mo 2.01 4.00 13.10; Mo -4.81 2.16 13.10; Mo -5.14 5.01 12.71; Mo 5.01 -5.14 -12.71"}, "run_times": ["relaxations with the learned potential PET-MAD, which propose the guest's sites, 3 runs (128 to 164 atoms): 194 to 250 s each on 16 vCPUs (AMD EPYC, Intel Xeon).", "r²SCAN relaxation, 4 runs (128 to 129 atoms): 177 to 1,056 s each on 8 vCPUs (AMD EPYC, Intel Xeon).", "r²SCAN single point, with a search for lower electronic states, in the DFT code, 9 runs (128 to 164 atoms): 340 to 4,037 s each on 16 vCPUs (AMD EPYC, Intel Xeon).", "r²SCAN single point, with a search for lower electronic states, in the DFT code, 3 runs (128 to 164 atoms): 34 to 122 s each on one H100.", "PBEsol stresses of the perfect crystal, for its lattice, in the DFT code (1 atoms): 5 s on 16 vCPUs (AMD EPYC).", "PBEsol single point, with a search for lower electronic states, in the DFT code, 3 runs (128 to 164 atoms): 22 to 37 s each on one H100.", "PBEsol single point, with a search for lower electronic states, in the DFT code (128 atoms): 144 s on 16 vCPUs (AMD EPYC).", "RPBE stresses of the perfect crystal, for its lattice, in the DFT code (1 atoms): 4 s on 16 vCPUs (AMD EPYC).", "RPBE single point, with a search for lower electronic states, in the DFT code, 3 runs (128 to 164 atoms): 16 to 36 s each on one H100.", "RPBE single point, with a search for lower electronic states, in the DFT code (128 atoms): 100 s on 16 vCPUs (AMD EPYC).", "r²SCAN relaxation, 9 runs (164 atoms): 388 to 818 s each on 16 vCPUs (AMD EPYC, Intel Xeon).", "PBEsol single point, with a search for lower electronic states, in the DFT code, 2 runs (164 atoms): 26 to 29 s each on one H200.", "RPBE single point, with a search for lower electronic states, in the DFT code, 2 runs (164 atoms): 26 to 32 s each on one H200.", "r²SCAN relaxation (164 atoms): 37 s on one H200.", "r²SCAN relaxation, 7 runs (164 atoms): 24 to 42 s each on one H100.", "r²SCAN single point, with a search for lower electronic states, in the DFT code (164 atoms): 82 s on one H200."]}